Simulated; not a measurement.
{"reaction": "Hf(CH3)2Cp2 + Si(OH)(NH2)3 → Hf(OSi(NH2)3)(CH3)2Cp + CpH", "site": "Si(OH)(NH2)3 stands for a silanol on nitride. The surface is silicon nitride.", "what": "Exchange. It breaks Hf–C and H–O, and makes Hf–O and H–C.", "abbreviations": {"CpH": "cyclopentadiene, C5H6", "Cp": "cyclopentadienyl, C5H5"}, "about": "In area-selective deposition, unwanted growth often starts at a few sites or flaws of the surface that should stay bare. This is one first reaction at such a site, of a precursor, a fragment of one, an inhibitor, a co-reactant or a by-product. The second reactant is a small molecule that stands for one site of a surface, and its other groups only cap the bonds that would go on into the solid. It's free in the gas, so it lacks the solid's stiffness, crowding and neighbouring sites, and a cap that bends round and binds can set a value or a trend. Each molecule is taken as a monomer, though some dimerise, as many of Al's do. The entropies and rates are those of two free molecules, so they don't give a chance of sticking to a surface. The reaction was listed by rule, so the same pair may react faster in another way, and its molecules may never have been made. A complex may be held by a cap, and needn't be the lowest. Formulas show which atoms were joined at the start, and no multiple bonds.", "method": {"program": "PySCF 2.15.1, in Gaussian basis sets with density fitting. Elements beyond Kr have scalar-relativistic core potentials, and lighter ones no relativity.", "search": "The learned potential OrbMol-v2 searched each molecule's shapes, conformers and spins. It sought the path from random guesses with the bonds half made, and by drawing the free molecules together, and followed each saddle down on both sides. Isomers of one complex are taken to interconvert freely.", "structures": "The lowest few forms of each molecule and the lowest path's saddles were relaxed in ωB97X-D3(BJ), in def2-TZVP with def2-SVP on C and H. So were that path's intermediates, and the reactants' complex and the deepest one where the potential binds them by over 34 kJ/mol, in one whole spin. That functional also gave the harmonic vibrations (by finite differences), the dipoles, the Mayer bond orders and the Hirshfeld charges, whose free atoms are spherical, spin-restricted Hartree–Fock ones.", "energies": "Single points on those structures in def2-TZVPD, with no counterpoise correction. ωB97M-V is the main method, and each molecule has the spin that is lowest in it. Open shells are unrestricted, and so is a singlet saddle, pair's complex or molecule with a partly filled d shell, where ωB97X-D3(BJ) finds that lower. Those states were tested for stability only in that functional, from which the others start. The d⁰ molecules of Cr, Ru and Os were tested too, unless a doubt says otherwise, but are taken as open shells only where all four functionals prefer that by 8 kJ/mol or more, since exact exchange favours it. Other singlet molecules are restricted and untested. r²SCAN has no exact exchange, and usually puts barriers too low. Spin–orbit coupling is left out, but for the levels of free O, OH and halogen atoms, which are from separate first-order PBE0 runs in our DFT code.", "thermal_terms": "Ideal gases at 1 bar, of rigid rotors with unscaled harmonic vibrations, each in one conformer. The entropy of modes under about 100 cm⁻¹ is damped by Grimme's formula. All the methods share these terms.", "rates": "Transition-state theory from the free reactants over each saddle, with Eckart's tunnelling. That is in series with their meeting, as hard spheres 5 Å across, and with the products' parting, by detailed balance with such a meeting (or for a single product, with its falling apart at kT/h). They're forward rates, in the limit of high pressure, with any complex in a steady state. An error of 10 kJ/mol changes one eightfold at 300 °C. The shared entropies' error can be tenfold too, and isn't in the spread."}, "known_errors": ["Against measurements on small molecules, ωB97M-V missed three of our five marks. Its reaction enthalpies are off by 7 kJ/mol on average (8%) in 27 cases with no transition metal, which passed, and by 20 (24%) in 14 with one, which missed. Its 16 rates of abstraction are off threefold on average, which passed. Its 12 other rates are off twentyfold, and their changes between like cases by 106%, which missed. The worst are its only two of transition metals: Ti(NMe2)4 with NH3 is ten million times too slow, for no known reason, and Fe(CO)4 with H2, which changes spin, 20,000 times too fast. Its 20 activation energies are off by 7 kJ/mol (42%), which missed. In that order CCSD(T), which lacks that Ti case, is off by 6%, 16%, elevenfold, eightfold and 21%. Four more cases have no calculated rate. Nearly all the rates are of silanes and germanes, and none is of Mo, W, Ru, Rh or Ir, nor of an exchange between centres, a silylation, an addition to an oxo or a transfer of O.", "In 47 random cases with a rate, most of them small, a separate search from other random starts gave one over ten times higher in 1 (2%), by 300,000 times, and over ten times lower in 2.", "DFT refines only the potential's lowest saddle for a stage, unless that fails. ", "No site's model was checked against a measurement on a surface. So a small difference between two sites may be chance."], "molecules": {"Hf(CH3)2Cp2": {"spin": "singlet", "reacting_bonds": ["Hf–C 2.50 Å, order 0.35; summed over that group's 5 donor atoms, 1.67"], "charges_e": ["Hf +0.53"], "dipole_D": 1.9, "symmetry_number": 2}, "Si(OH)(NH2)3": {"spin": "singlet", "reacting_bonds": ["H–O 0.96 Å, order 0.94"], "dipole_D": 1.44, "symmetry_number": 1}, "Hf(OSi(NH2)3)(CH3)2Cp": {"search": "This form is from a further search, which drew its ligands' loose donor atoms to the metal. It's 5 kJ/mol under the first search's in ωB97M-V, from which the path was sought.", "spin": "singlet", "reacting_bonds": ["Hf–O 2.03 Å, order 0.87"], "charges_e": ["Hf +0.62"], "dipole_D": 2.86, "symmetry_number": 1}, "CpH": {"spin": "singlet", "reacting_bonds": ["H–C 1.11 Å, order 0.92"], "dipole_D": 0.49, "symmetry_number": 2}}, "reaction_enthalpy_at_298_K_kJ_mol": {"ωB97M-V": -6.6, "PW6B95-D3(BJ)": -1.8, "PBE0-D3(BJ)": -4.9, "r²SCAN-D4": -12.0, "range": "10.2 kJ/mol, of values near zero", "signs": "too near zero to tell"}, "of_which_zero_point_kJ_mol": -2.2, "reaction_entropy_at_298_K_J_mol_K": -3.3, "paths": [{"whole_spin": "singlet", "tries": 248, "path": "The lowest found. A lower one may exist.", "stages": [{"saddle_between": "the reactants' complex and the products' complex, by descents on the potential, whose saddle is like this one", "imaginary_mode_cm-1": "1298i", "enthalpy_over_the_free_reactants_at_298_K_kJ_mol": {"ωB97M-V": 62.2, "PW6B95-D3(BJ)": 67.9, "PBE0-D3(BJ)": 54.6, "r²SCAN-D4": 45.5, "range": "22.4 kJ/mol, 39% of their mean size", "signs": "agree"}, "of_which_zero_point_kJ_mol": -11.7, "entropy_at_298_K_J_mol_K": -195.3, "parting": ["Hf–C 2.69 Å, order 0.33; summed over that group's 5 donor atoms, 0.61", "H–O 1.25 Å, order 0.35"], "forming": ["Hf–O 2.11 Å, order 0.58", "H–C 1.39 Å, order 0.50"], "charge_on_the_first_reactants_atoms_e": -0.01, "structure_Å": "Hf 0.00 0.00 0.00; C 0.86 -0.38 2.05; H 0.52 -1.27 2.60; H 0.61 0.50 2.68; H 1.96 -0.42 2.01; C 1.42 1.73 -0.11; H 1.00 2.56 0.49; H 2.40 1.48 0.34; H 1.62 2.12 -1.12; C 0.65 -0.71 -2.29; H 0.59 0.07 -3.05; C 1.77 -0.97 -1.46; H 2.73 -0.45 -1.51; C 1.42 -2.00 -0.56; H 2.06 -2.42 0.22; C 0.08 -2.37 -0.83; H -0.49 -3.13 -0.29; C -0.40 -1.58 -1.90; H -1.41 -1.59 -2.31; C -2.13 -1.08 1.24; H -1.43 -1.83 1.62; C -3.11 -1.29 0.21; H -3.18 -2.18 -0.43; C -3.92 -0.18 0.14; H -4.73 0.00 -0.57; C -3.42 0.80 1.09; H -3.95 1.70 1.40; C -2.37 0.16 1.83; H -1.83 0.60 2.67; N -3.32 2.96 -1.66; H -3.29 3.51 -0.82; H -3.89 3.40 -2.37; Si -2.01 1.95 -2.09; N -2.65 0.89 -3.26; H -2.06 0.36 -3.88; H -3.56 0.46 -3.14; N -0.58 2.57 -2.81; H -0.65 3.05 -3.70; H 0.12 2.99 -2.22; O -1.51 1.33 -0.64; H -2.46 1.20 0.16"}]}], "rates": {"°C": [100, 200, 300, 400], "log10_rate_constant_cm3_per_molecule_and_s": {"ωB97M-V": [-24.9, -23.2, -22.1, -21.3], "PW6B95-D3(BJ)": [-25.7, -23.9, -22.6, -21.7], "PBE0-D3(BJ)": [-23.9, -22.4, -21.4, -20.7], "r²SCAN-D4": [-22.6, -21.4, -20.6, -20.0], "range": [3.1, 2.5, 2.0, 1.7]}, "ωB97M-V_log10_chance_per_collision": [-15.3, -13.7, -12.6, -11.8], "ωB97M-V_limited_at_300_°C_by": "a saddle", "ωB97M-V_tunnelling_factor_at_the_highest_saddle": [3.4, 2.1, 1.6, 1.4]}, "doubts": ["Some of these results are doubtful; see the notes after them."], "notes_on_the_results": {"doubts": ["In the product the new group has bent back and binds the metal again (Hf–N 2.43 Å, order 0.35), which lowers its enthalpy and entropy. A surface may not allow that, unless it's by a neighbouring group of the site itself.", "On the potential the singlet saddle's descent towards the reactants stops in a strained form, about 41 kJ/mol over them. The way between the two wasn't sought, so the barrier may be higher."]}, "run_times": ["search over shapes, conformers and spins, with the learned potential OrbMol-v2, 2 runs (29 to 30 atoms): 193 to 252 s each on 16 vCPUs (AMD EPYC).", "ωB97X-D3(BJ) relaxations and vibrations, and single points in four functionals, in PySCF, 2 runs (12 to 29 atoms): 212 to 4,411 s each on 8 vCPUs (AMD EPYC).", "search over shapes, conformers and spins, with the learned potential OrbMol-v2, 2 runs (11 to 12 atoms): 20 to 25 s each on 4 vCPUs (AMD EPYC, Intel Xeon).", "ωB97X-D3(BJ) relaxations and vibrations, and single points in four functionals, in PySCF, 2 runs (30 atoms): 3,610 to 5,189 s each on 16 vCPUs (AMD EPYC).", "ωB97X-D3(BJ) relaxations and vibrations, and single points in four functionals, in PySCF (11 atoms): 154 s on 4 vCPUs (AMD EPYC).", "search for a reaction's path, with the learned potential OrbMol-v2, 2 runs (41 atoms): 3,942 to 4,437 s each on 16 vCPUs (AMD EPYC).", "ωB97X-D3(BJ) saddle search and vibrations, and single points in four functionals, in PySCF (41 atoms): 8,032 s on 32 vCPUs (Intel Xeon).", "search for forms with a further donor on the metal, with the learned potential OrbMol-v2 (30 atoms): 164 s on 8 vCPUs (AMD EPYC)."]}